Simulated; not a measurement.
{"reaction": "SiCl3(CH2CH2CH3) + cyclo[NHSiH2NHSiH2] → SiCl2(CH2CH2CH3)(cyclo[NSiH2NHSiH2]) + HCl", "site": "cyclo[NHSiH2NHSiH2] stands for a silazane ring of two Si. The surface is silicon nitride.", "what": "Exchange. It breaks Si–Cl and H–N, and makes Si–N and H–Cl.", "about": "In area-selective deposition, unwanted growth often starts at a few sites or flaws of the surface that should stay bare. This is one first reaction at such a site, of a precursor, a fragment of one, an inhibitor, a co-reactant or a by-product. The second reactant is a small molecule that stands for one site of a surface, and its other groups only cap the bonds that would go on into the solid. It's free in the gas, so it lacks the solid's stiffness, crowding and neighbouring sites, and a cap that bends round and binds can set a value or a trend. Each molecule is taken as a monomer, though some dimerise, as many of Al's do. The entropies and rates are those of two free molecules, so they don't give a chance of sticking to a surface. The reaction was listed by rule, so the same pair may react faster in another way, and its molecules may never have been made. A complex may be held by a cap, and needn't be the lowest. Formulas show which atoms were joined at the start, and no multiple bonds.", "method": {"program": "PySCF 2.15.1, in Gaussian basis sets with density fitting. Elements beyond Kr have scalar-relativistic core potentials, and lighter ones no relativity.", "search": "The learned potential OrbMol-v2 searched each molecule's shapes, conformers and spins. It sought the path from random guesses with the bonds half made, and by drawing the free molecules together, and followed each saddle down on both sides. Isomers of one complex are taken to interconvert freely.", "structures": "The lowest few forms of each molecule and the lowest path's saddles were relaxed in ωB97X-D3(BJ), in def2-TZVP with def2-SVP on C and H. So were that path's intermediates, and the reactants' complex and the deepest one where the potential binds them by over 34 kJ/mol, in one whole spin. That functional also gave the harmonic vibrations (by finite differences), the dipoles, the Mayer bond orders and the Hirshfeld charges, whose free atoms are spherical, spin-restricted Hartree–Fock ones.", "energies": "Single points on those structures in def2-TZVPD, with no counterpoise correction. ωB97M-V is the main method, and each molecule has the spin that is lowest in it. Open shells are unrestricted, and so is a singlet saddle, pair's complex or molecule with a partly filled d shell, where ωB97X-D3(BJ) finds that lower. Those states were tested for stability only in that functional, from which the others start. The d⁰ molecules of Cr, Ru and Os were tested too, unless a doubt says otherwise, but are taken as open shells only where all four functionals prefer that by 8 kJ/mol or more, since exact exchange favours it. Other singlet molecules are restricted and untested. r²SCAN has no exact exchange, and usually puts barriers too low. Spin–orbit coupling is left out, but for the levels of free O, OH and halogen atoms, which are from separate first-order PBE0 runs in our DFT code.", "thermal_terms": "Ideal gases at 1 bar, of rigid rotors with unscaled harmonic vibrations, each in one conformer. The entropy of modes under about 100 cm⁻¹ is damped by Grimme's formula. All the methods share these terms.", "rates": "Transition-state theory from the free reactants over each saddle, with Eckart's tunnelling. That is in series with their meeting, as hard spheres 5 Å across, and with the products' parting, by detailed balance with such a meeting (or for a single product, with its falling apart at kT/h). They're forward rates, in the limit of high pressure, with any complex in a steady state. An error of 10 kJ/mol changes one eightfold at 300 °C. The shared entropies' error can be tenfold too, and isn't in the spread."}, "known_errors": ["Against measurements on small molecules, ωB97M-V missed three of our five marks. Its reaction enthalpies are off by 7 kJ/mol on average (8%) in 27 cases with no transition metal, which passed, and by 20 (24%) in 14 with one, which missed. Its 16 rates of abstraction are off threefold on average, which passed. Its 12 other rates are off twentyfold, and their changes between like cases by 106%, which missed. The worst are its only two of transition metals: Ti(NMe2)4 with NH3 is ten million times too slow, for no known reason, and Fe(CO)4 with H2, which changes spin, 20,000 times too fast. Its 20 activation energies are off by 7 kJ/mol (42%), which missed. In that order CCSD(T), which lacks that Ti case, is off by 6%, 16%, elevenfold, eightfold and 21%. Four more cases have no calculated rate. Nearly all the rates are of silanes and germanes, and none is of Mo, W, Ru, Rh or Ir, nor of an exchange between centres, a silylation, an addition to an oxo or a transfer of O.", "In 47 random cases with a rate, most of them small, a separate search from other random starts gave one over ten times higher in 1 (2%), by 300,000 times, and over ten times lower in 2.", "DFT refines only the potential's lowest saddle for a stage, unless that fails. ", "No site's model was checked against a measurement on a surface. So a small difference between two sites may be chance."], "molecules": {"SiCl3(CH2CH2CH3)": {"spin": "singlet", "reacting_bonds": ["Si–Cl 2.04 Å, order 1.20"], "charges_e": ["Si +0.36"], "dipole_D": 2.25, "symmetry_number": 1}, "cyclo[NHSiH2NHSiH2]": {"spin": "singlet", "reacting_bonds": ["H–N 1.00 Å, order 0.96"], "dipole_D": 0.0, "symmetry_number": 4}, "SiCl2(CH2CH2CH3)(cyclo[NSiH2NHSiH2])": {"spin": "singlet", "reacting_bonds": ["Si–N 1.68 Å, order 1.22"], "charges_e": ["Si +0.41"], "dipole_D": 2.85, "symmetry_number": 1}, "HCl": {"spin": "singlet", "reacting_bonds": ["H–Cl 1.28 Å, order 0.99"], "dipole_D": 1.26, "symmetry_number": 1}}, "reaction_enthalpy_at_298_K_kJ_mol": {"ωB97M-V": -1.6, "PW6B95-D3(BJ)": -0.4, "PBE0-D3(BJ)": -0.6, "r²SCAN-D4": 1.9, "range": "3.5 kJ/mol, of values near zero", "signs": "too near zero to tell"}, "of_which_zero_point_kJ_mol": -8.7, "reaction_entropy_at_298_K_J_mol_K": -22.7, "ωB97M-V_reaction_free_energy_at_1_bar_kJ_mol": {"100 °C": 7.6, "200 °C": 10.9, "300 °C": 14.2, "400 °C": 17.6}, "paths": [{"whole_spin": "singlet", "tries": 208, "path": "The lowest found. A lower one may exist.", "stages": [{"saddle_between": "the reactants' complex and the products' complex, by descents on the potential, whose saddle is like this one", "imaginary_mode_cm-1": "127i", "enthalpy_over_the_free_reactants_at_298_K_kJ_mol": {"ωB97M-V": 43.7, "PW6B95-D3(BJ)": 43.4, "PBE0-D3(BJ)": 38.0, "r²SCAN-D4": 45.9, "range": "7.9 kJ/mol, 18% of their mean size", "signs": "agree"}, "of_which_zero_point_kJ_mol": 5.5, "entropy_at_298_K_J_mol_K": -193.6, "parting": ["Si–Cl 2.81 Å, order 0.35", "H–N 1.08 Å, order 0.69"], "forming": ["Si–N 1.80 Å, order 0.93", "H–Cl 1.86 Å, order 0.31"], "charge_on_the_first_reactants_atoms_e": -0.28, "structure_Å": "C 0.00 0.00 0.00; H 0.99 -0.38 -0.29; H -0.76 -0.57 -0.56; H -0.07 1.05 -0.32; C -0.22 -0.12 1.51; H -0.10 -1.18 1.81; H 0.56 0.46 2.03; C -1.60 0.39 1.95; H -2.40 -0.21 1.48; H -1.73 1.44 1.65; Si -1.82 0.27 3.77; Cl -0.37 2.68 3.72; Cl -2.48 -1.71 4.03; Cl -3.28 1.32 4.72; N 0.58 -1.42 6.47; H 0.97 -2.07 7.13; Si -0.63 -0.21 6.62; H -0.27 0.99 7.41; H -1.99 -0.67 6.94; N -0.38 0.13 4.85; H 0.01 1.12 4.67; Si 0.86 -1.19 4.79; H 2.16 -0.59 4.41; H 0.51 -2.31 3.89"}]}], "rates": {"°C": [100, 200, 300, 400], "log10_rate_constant_cm3_per_molecule_and_s": {"ωB97M-V": [-22.7, -21.3, -20.4, -19.7], "PW6B95-D3(BJ)": [-22.7, -21.3, -20.4, -19.7], "PBE0-D3(BJ)": [-21.9, -20.7, -19.9, -19.3], "r²SCAN-D4": [-23.0, -21.6, -20.6, -19.9], "range": [1.1, 0.9, 0.7, 0.6]}, "ωB97M-V_log10_chance_per_collision": [-13.2, -11.8, -10.9, -10.3], "ωB97M-V_limited_at_300_°C_by": "a saddle", "ωB97M-V_tunnelling_factor_at_the_highest_saddle": [1.0, 1.0, 1.0, 1.0]}, "doubts": ["Some of these results are doubtful; see the notes after them."], "notes_on_the_results": {"doubts": ["cyclo[NHSiH2NHSiH2] has an imaginary mode, of 164i cm⁻¹, which is counted as real. A lower structure may lie near.", "On the potential the singlet saddle's descent towards the reactants stops in a strained form, about 19 kJ/mol over them. The way between the two wasn't sought, so the barrier may be higher."]}, "run_times": ["search over shapes, conformers and spins, with the learned potential OrbMol-v2, 4 runs (2 to 22 atoms): 10 to 121 s each on 4 vCPUs (AMD EPYC).", "ωB97X-D3(BJ) relaxations and vibrations, and single points in four functionals, in PySCF, 2 runs (10 to 14 atoms): 187 to 528 s each on 8 vCPUs (AMD EPYC).", "ωB97X-D3(BJ) relaxations and vibrations, and single points in four functionals, in PySCF (22 atoms): 1,541 s on 16 vCPUs (AMD EPYC).", "ωB97X-D3(BJ) relaxations and vibrations, and single points in four functionals, in PySCF (2 atoms): 8 s on 4 vCPUs (AMD EPYC).", "search for a reaction's path, with the learned potential OrbMol-v2, 2 runs (24 atoms): 839 to 976 s each on 16 vCPUs (AMD EPYC).", "ωB97X-D3(BJ) saddle search and vibrations, and single points in four functionals, in PySCF (24 atoms): 2,843 s on 16 vCPUs (AMD EPYC)."]}